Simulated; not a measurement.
{"material": "amorphous Ga₁₅Te₇₃.₁S₁₁.₉", "family": "chalcogenide glasses", "design": {"Ge": 0, "As": 0, "Sb": 0, "Si": 0, "Ga": 15, "chalcogens": {"Te": 86, "S": 14}}, "nominal_atomic_percent": {"Ga": 15, "Te": 73.1, "S": 11.9}, "method": "One small cell of this glass, which a learned potential quenched from the melt. r²SCAN-D3 in the DFT code relaxed the atoms without spin, in a cell whose volume the potential had set, and HSE06 was run on the result. A gap lies between a cell's highest filled and lowest empty levels at Γ. The gap without tail states leaves about four orbitals per hundred atoms out of each band. The formation energy is from the elements' crystals, with no correction. The quench is many orders of magnitude faster than any real melt's, and the glass has no hydrogen or pores, so a deposited film may be denser or lighter. This composition may crystallise or unmix when it is really melted. In tests r²SCAN-D3 lowered the potential's resting cells by 20 to 75 meV/atom, so the potential's structures are approximate.", "check_against_measurements": "None of these values has been checked against measurements.", "atoms_in_the_cell": {"Ga": 12, "S": 9, "Te": 58}, "shows_crystalline_order": false, "formation_energy_ev_per_atom": -0.128, "r2scan_gap_ev": 0.587, "r2scan_gap_without_tail_states_ev": 1.018, "hse06_gap_ev": 0.839, "hse06_gap_without_tail_states_ev": 1.326, "relaxation": {"converged": true, "steps": 21, "energy_change_ev": -3.336, "largest_force_left_ev_per_angstrom": 0.048}, "structure_from_the_learned_potential": {"cubic_cell_side_angstrom": 13.853, "positions_angstrom": {"Ga": [[3.522, 8.481, 2.22], [7.269, 8.944, 2.901], [8.331, 7.21, 10.596], [8.249, 8.89, 7.038], [5.642, 11.132, 0.527], [4.804, 7.466, 5.595], [7.785, 10.236, 10.35], [2.232, 12.185, 1.095], [8.24, 2.747, 11.555], [5.28, 8.205, 9.011], [7.884, 13.055, 12.495], [9.12, 9.467, 13.617]], "S": [[5.781, 12.232, 12.453], [6.368, 8.499, 11.032], [6.514, 7.343, 7.218], [5.141, 8.972, 3.847], [9.199, 11.112, 11.952], [6.954, 9.179, 0.615], [8.269, 0.618, 10.76], [3.461, 10.236, 0.653], [9.238, 8.893, 9.128]], "Te": [[3.342, 13.339, 5.935], [10.904, 10.127, 1.654], [5.913, 12.637, 2.64], [7.151, 4.912, 0.974], [3.658, 0.595, 9.8], [13.324, 7.793, 10.948], [11.395, 12.891, 0.767], [8.951, 1.167, 7.319], [0.758, 10.755, 8.975], [4.417, 4.982, 4.912], [11.307, 13.425, 9.561], [11.791, 1.262, 3.944], [2.63, 11.051, 11.029], [4.407, 10.515, 8.094], [12.242, 5.45, 4.477], [11.656, 12.115, 5.699], [12.288, 10.97, 10.496], [2.452, 1.534, 4.307], [4.113, 6.446, 0.642], [2.069, 11.088, 4.804], [8.835, 0.023, 0.923], [0.548, 4.134, 9.381], [4.355, 4.732, 11.099], [13.315, 6.801, 8.143], [2.887, 4.289, 1.838], [3.222, 6.638, 9.215], [1.0, 12.705, 12.675], [2.147, 2.85, 13.349], [13.784, 6.815, 1.126], [3.889, 0.354, 1.566], [10.548, 3.349, 12.651], [13.096, 13.728, 7.454], [7.872, 4.755, 9.638], [6.586, 12.194, 9.053], [10.42, 2.928, 5.68], [7.411, 11.24, 6.318], [1.082, 5.377, 5.271], [0.379, 12.2, 2.904], [2.557, 8.353, 6.729], [9.746, 3.861, 1.399], [12.33, 9.569, 6.788], [13.775, 1.396, 0.378], [12.981, 3.363, 2.483], [6.448, 1.464, 6.152], [13.182, 9.156, 13.651], [1.159, 8.229, 3.345], [8.711, 10.991, 3.696], [7.016, 4.031, 5.221], [0.132, 5.364, 12.12], [6.161, 2.87, 13.206], [10.64, 5.485, 8.683], [4.87, 2.956, 9.002], [9.811, 7.159, 12.707], [8.494, 6.738, 3.436], [11.695, 3.072, 9.471], [10.154, 8.021, 5.449], [1.109, 2.88, 6.513], [1.072, 1.338, 10.383]]}}, "structure_relaxed_by_dft": {"cubic_cell_side_angstrom": 13.853, "positions_angstrom": {"Ga": [[3.663, 8.56, 2.231], [7.225, 9.135, 2.964], [8.12, 7.066, 10.634], [8.166, 9.045, 7.034], [5.681, 11.395, 0.714], [4.843, 7.466, 5.546], [7.702, 10.174, 10.331], [2.198, 12.341, 1.235], [8.134, 2.821, 11.361], [5.143, 8.208, 9.009], [7.817, 13.216, 12.406], [9.018, 9.487, 13.573]], "S": [[5.674, 12.515, 12.638], [6.248, 8.473, 11.012], [6.468, 7.472, 7.209], [5.127, 9.168, 3.981], [9.01, 11.145, 11.933], [6.871, 9.387, 0.673], [7.978, 0.68, 10.549], [3.531, 10.447, 0.878], [9.111, 8.762, 9.152]], "Te": [[3.495, 13.114, 5.872], [10.898, 10.047, 1.552], [6.146, 12.859, 2.794], [7.42, 4.271, 1.354], [3.48, 0.588, 10.277], [13.337, 7.217, 10.89], [11.454, 12.732, 0.61], [9.187, 1.212, 6.897], [0.846, 10.779, 9.138], [4.673, 4.946, 4.801], [10.933, 13.09, 9.467], [10.808, 2.193, 3.223], [2.76, 11.203, 11.177], [4.153, 10.454, 8.134], [12.577, 5.836, 4.848], [11.487, 11.491, 5.648], [12.264, 10.688, 10.299], [2.818, 1.273, 4.223], [4.764, 6.753, 0.692], [1.891, 10.988, 4.764], [9.081, 0.243, 0.657], [0.559, 3.506, 9.333], [4.376, 4.916, 11.443], [13.14, 6.488, 8.157], [3.513, 4.532, 1.687], [3.156, 6.591, 9.173], [0.876, 12.429, 12.827], [2.362, 3.618, 13.038], [0.111, 6.857, 1.096], [3.808, 0.543, 1.699], [10.702, 3.059, 12.035], [12.444, 13.547, 7.245], [7.479, 4.747, 9.567], [6.406, 12.037, 9.048], [10.868, 3.834, 5.731], [7.62, 11.534, 6.47], [1.39, 4.833, 5.313], [0.241, 12.281, 3.002], [2.58, 8.121, 6.736], [10.14, 4.117, 1.222], [13.441, 9.734, 6.229], [0.039, 1.719, 0.312], [13.464, 2.765, 2.809], [6.612, 1.986, 6.687], [13.197, 9.181, 13.768], [1.431, 7.889, 3.349], [8.547, 11.277, 3.538], [7.361, 4.279, 5.245], [13.505, 4.837, 12.244], [6.565, 2.396, 13.406], [10.553, 5.381, 8.527], [4.024, 3.104, 9.284], [9.646, 7.156, 12.695], [8.58, 6.985, 3.441], [11.171, 2.654, 9.237], [10.047, 8.176, 5.443], [0.777, 2.543, 6.659], [0.687, 0.978, 10.658]]}}, "run_times": ["a learned potential's quench at 0.5 K/ps in LAMMPS, 4 melts to a run, 4 runs (399 to 401 atoms): 6,390 to 7,494 s each on 4 vCPUs (AMD EPYC).", "a learned potential's quench of 6 small cells in LAMMPS (81 atoms): 294 s on 4 vCPUs (AMD EPYC).", "r²SCAN-D3 relaxation, 6 runs (79 to 81 atoms): 417 to 744 s each on 16 vCPUs (AMD EPYC, Intel Xeon).", "r²SCAN-D3 single point, 6 runs (79 to 81 atoms): 9 to 40 s each on 16 vCPUs (AMD EPYC, Intel Xeon).", "HSE06 single point, 6 runs (79 to 81 atoms): 26 to 56 s each on 16 vCPUs (AMD EPYC)."]}